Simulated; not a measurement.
{"formula": "Hf2Rh4Pd2B", "space_group": "I4/mmm", "property": "orbital make-up of the electronic states", "method": {"name": "r²SCAN, with Löwdin's projections of the states", "program": "our DFT code", "known_error": "In our tests on 61 crystals, our DFT code and VASP agreed within 0.05 eV on a centre and 1 point on a share nine times in ten, but another choice of orbitals often changes a share by 10 to 60% of itself, and typically moves a centre by 0.1 eV, or by 0.3 for an early metal's d and 0.7 for a metal's p."}, "notes": ["Our DFT code projects the states on free atoms' orbitals, made orthogonal by Löwdin's method, and our own script averages over energy, so counts and shares are approximate.", "A shell's centre is the mean energy of the middle 80% of its filled states, over all its element's atoms, and its marks are the means around their 10% and 90% points. Its count includes its share of the bonds, so a formally empty shell has one too.", "Energies are from the Fermi level, and states are counted down to −12 eV, or −17 for Hf 5d and B 2p. A shell may have gaps between its marks, so its centre is a mean and needn't be a level. Weight in a distant band can pull a mark far out, and the centre too.", "Densities of states are of both spins, and are converged to about 5%, except beside narrow peaks and in dips. Those at the Fermi level are averaged over about 0.1 eV, so beside a steep edge they take in its tail.", "The rest of the states lies in shells that aren't named, such as most elements' outer s, or in no orbital, as between the atoms. Most metals' empty p shells aren't projected on, so their neighbours' counts and shares take in part of that weight.", "These states are calculated without spin–orbit coupling, which would split Hf 5d."], "structure": {"cell": {"a": 5.716, "c": 7.94}, "sites": [["Hf", "4d", 0, 0.5, 0.25], ["Pd", "4e", 0, 0, 0.261], ["Rh", "8h", 0.2537, 0.2537, 0], ["B", "2a", 0, 0, 0]], "relaxed_in": "r²SCAN", "starting_structure": "a guess, made by putting other elements into a known structure and scaling its cell"}, "values": {"filled_shells": {"Hf 5d": {"electrons_per_atom": 2.7, "centre_eV": -3.02, "lower_mark_eV": -5.3, "upper_mark_eV": -1.0}, "Pd 4d": {"electrons_per_atom": 9.2, "centre_eV": -3.7, "lower_mark_eV": -5.5, "upper_mark_eV": -1.5}, "Rh 4d": {"electrons_per_atom": 8.3, "centre_eV": -2.66, "lower_mark_eV": -5.1, "upper_mark_eV": -0.8}, "B 2p": {"electrons_per_atom": 2.4, "centre_eV": -5.02, "lower_mark_eV": -6.4, "upper_mark_eV": -1.7}}, "states_at_the_fermi_level_per_eV_per_atom": 0.52, "mean_states_per_eV_per_atom_in_ranges_from_the_fermi_level": {"−1.5 to 0 eV": 0.87, "−0.3 to 0 eV": 0.82, "0 to 0.3 eV": 0.24, "0 to 1.5 eV": 0.19}, "shares_at_the_fermi_level_percent": {"Rh 4d": 67, "Pd 4d": 21, "Hf 5d": 4, "B 2p": 2, "the rest": 6}, "states_at_the_fermi_level_per_eV_per_atom_of_its_element": {"Hf 5d": 0.1, "Pd 4d": 0.5, "Rh 4d": 0.79, "B 2p": 0.071}}, "ground_state": {"method": "r²SCAN", "program": "our DFT code", "energy_above_hull_meV_per_atom": 12, "magnetic_order": "none"}, "notes_on_the_results": {"notes": ["Within 1.5 eV of the Fermi level the density of states, per eV and atom and averaged over about 0.1 eV, is highest (1.44) at the lower end of that range. Within 1.5 eV of the Fermi level it is lowest (0.027) at +0.95 eV."]}, "run_times": {"this_property": ["Our DFT code, r²SCAN single point with density of states (9 atoms, 9×9×9 k-mesh, 16×16×16 k-mesh for the density of states): 30 s on 16 vCPUs (AMD EPYC)."]}}